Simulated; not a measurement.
{"material": "P-3m1 GeSb₄Te₇(0001) on F-43m AlSb(110)", "family": "junctions of semiconductors and insulators", "design": {"substrate": "AlSb", "film": "GeSb4Te7", "fit": 1}, "method": "Our DFT code. r²SCAN+rVV10 with PAW at 480 eV and a dipole correction, on two stoichiometric slabs that meet at one interface, in vacuum. A metal's slab is about 12 Å thick, and another's about 18 to 22 Å, or less in the densest crystals. The learned potential PET-MAD, with D3, thins the strained film, relaxes each slab's far face, and searches the placings of a few stored endings. It moves a magnetic metal, and some other magnets, only as a whole, and those thin as a usual metal does. For up to three pairs of endings, DFT then relaxes up to 6 Å on each side of the interface, with the rest of the film rigid, and the same atoms of each slab alone. The values are those of the pair with the highest work of separation less the cost of its two cuts, which is the potential's less what the bare slabs gain in DFT. Band edges are the unstrained bulk crystals' in HSE06, plus spin–orbit shifts from r²SCAN in VASP where an element is as heavy as Cu (in a magnet, only with Se, Br, Te or I). They are lined up by the atoms' potentials in each slab's middle, and followed to the interface along any field there. Where a metal's carriers enter r²SCAN's own bands, they are read just behind the relaxed atoms. The crystals were relaxed once beforehand in VASP's r²SCAN+rVV10, and PET-MAD ranked their faces.", "check_against_measurements": {"summary": "The valence offsets were compared with published measurements on 103 pairs, whatever face was measured, and the conduction offsets on 40, many of them derived from measured gaps. They were 0.91 and 0.93 eV off (root mean square). Half of the valence offsets were within 0.38 eV, but 19 missed by over 1 eV, and the worst by 3.9 eV. Sorted afterwards, those with a face that is said to be made neutral by a partly filled plane, or with a warning of a field, did no better than predicting no change, and those with a gap of over 6 eV were about 1.2 eV off. The work and the dipole are unchecked. About a fifth of the library was added after this comparison: most of its magnets, ordered alloys and semimetals, every crystal of over 24 atoms, and those with Pr, Nd or a noble gas.", "properties": {"valence offset": {"bar": "missed, with a mean error in a change of 0.92 eV, against a bar of 0.35 and 1.76 for predicting no change", "least_change_taken_as_resolved": "0.95 eV"}, "conduction offset": {"bar": "missed, with a mean error in a change of 0.70 eV, against a bar of 0.35 and 1.42 for predicting no change", "least_change_taken_as_resolved": "0.95 eV"}}}, "known_limit": "Our DFT code often warns that a k-mesh, which is shifted off Γ, lacks the crystal's symmetry. For 107 bulk crystals with that warning, the HSE06 gaps were within 0.1 eV of VASP's. Its effect on the slabs is untested.", "no_result": "The band edges of bulk GeSb₄Te₇ couldn't be calculated, so no DFT was run on the interface. The electrons did not reach self-consistency.", "run_times": ["r²SCAN+rVV10 potentials and edges of a bulk crystal in our DFT code, 2 runs (2 to 12 atoms): 8 to 17 s each on 16 vCPUs (AMD EPYC).", "HSE06 band edges of a bulk crystal in our DFT code, 2 runs (2 to 12 atoms): 15 to 36 s each on 16 vCPUs (AMD EPYC).", "structure search with the learned potential PET-MAD and D3 (252 atoms): 287 s on 16 vCPUs (Intel Xeon)."]}